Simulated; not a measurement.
{"material": "R-3m SrZrN₂(10-14) on Amm2 KNbO₃(010)", "family": "junctions of semiconductors and insulators", "design": {"substrate": "KNbO3", "film": "SrZrN2", "fit": 1}, "method": "One abrupt interface between two stoichiometric slabs in vacuum, at 0 K, with the film strained to the substrate. Indices are on the axes of each space group's standard setting. Each crystal was relaxed beforehand in r²SCAN+rVV10 in VASP. The learned potential PET-MAD ranked its faces and endings, and with D3 chose the arrangement, and but for magnetic metals and some other magnets set the film's thinning and inner displacements and each slab's far face, which DFT holds as they are. r²SCAN+rVV10 in our DFT code (PAW, 480 eV, dipole correction) relaxed up to 6 Å on each side of the interface, and the same atoms of each slab alone, for up to three pairs of endings. The values are those of the pair with the highest work of separation less the cost of its two cuts, which is the potential's less what the bare slabs gain in DFT. Band edges are those of the unstrained bulk crystals in HSE06, plus any spin–orbit shift from r²SCAN in VASP, lined up by the atoms' potentials in each slab's middle, and followed to the interface along any field there.", "check_against_measurements": {"summary": "The valence offsets were compared with published measurements on 103 pairs, whatever face was measured, and the conduction offsets on 40, many of them derived from measured gaps. They were 0.91 and 0.93 eV off (root mean square). Half of the valence offsets were within 0.38 eV, but 19 missed by over 1 eV, and the worst by 3.9 eV. Sorted afterwards, those with a face that is said to be made neutral by a partly filled plane, or with a warning of a field, did no better than predicting no change, and those with a gap of over 6 eV were about 1.2 eV off. The work and the dipole are unchecked. About a fifth of the library was added after this comparison: most of its magnets, ordered alloys and semimetals, every crystal of over 24 atoms, and those with Pr, Nd or a noble gas.", "properties": {"valence offset": {"bar": "missed, with a mean error in a change of 0.92 eV, against a bar of 0.35 and 1.76 for predicting no change", "least_change_taken_as_resolved": "0.95 eV"}, "conduction offset": {"bar": "missed, with a mean error in a change of 0.70 eV, against a bar of 0.35 and 1.42 for predicting no change", "least_change_taken_as_resolved": "0.95 eV"}}}, "known_limit": "Our DFT code often warns that a k-mesh, which is shifted off Γ, lacks the crystal's symmetry. For 107 bulk crystals with that warning, the HSE06 gaps were within 0.1 eV of VASP's. Its effect on the slabs is untested.", "warnings": ["Nothing tests how far the two crystals would react in time, or whether this interface could be grown. Other faces, endings or oxygen contents can give very different values."], "caution": "Some of these results are doubtful; see the notes after them.", "substrate": {"formula": "KNbO3", "space_group": "Amm2", "lattice_lengths_A": [3.965, 5.683, 5.701], "face": "(010)", "cells_in_the_ending": 1, "outer_planes_before_relaxing": "O, KNbO at 1.4 Å, O₂ at 2.8 Å (the cut goes through a plane of O₂, and leaves it partly filled, with O)", "on_the_relaxed_bare_face": "each element's outermost atom lies at a depth of 0.0 Å for O, 0.9 Å for K and 1.4 Å for Nb", "hse06_gap_eV": 3.29, "r2scan_rvv10_gap_without_spin_orbit_coupling_eV": 2.38, "spin_orbit_coupling_included": true, "bare_ionisation_energy_eV": 7.57, "bare_electron_affinity_eV": 4.28}, "film": {"formula": "SrZrN2", "space_group": "R-3m", "lattice_lengths_A": [3.37, 3.37, 17.731], "face": "(10-14)", "cells_in_the_ending": 1, "outer_planes_before_relaxing": "SrZrN, N at 0.3 Å, SrZrN at 2.5 Å, N at 2.8 Å", "on_the_relaxed_bare_face": "each element's outermost atom lies at a depth of 0.0 Å for Sr, 0.3 Å for N and 0.5 Å for Zr", "note": "The lattice lengths are the unstrained crystal's, and the bare levels the strained film's.", "hse06_gap_eV": 1.15, "r2scan_rvv10_gap_without_spin_orbit_coupling_eV": 0.6, "spin_orbit_coupling_included": true, "bare_ionisation_energy_eV": 3.05, "bare_electron_affinity_eV": 1.9}, "fit": "3 cells of SrZrN₂(10-14) on 3 of KNbO₃(010), with [20-2-1] along [10-1], in 67.8 Å² and 225 atoms; the film is strained by −1.6% and −3.7% in the plane and +1.3% along its normal", "values": {"valence_offset_eV": 3.2, "conduction_offset_eV": 1.06, "work_of_separation_J_per_m2": 0.81, "shortest_distance_across_A": 2.37, "interface_dipole_eV": -1.32, "alignment": "staggered (type II), with the lower conduction edge in KNbO₃ and the higher valence edge in SrZrN₂"}, "standard_errors": {"valence_offset_eV": 0.2, "conduction_offset_eV": 0.2, "interface_dipole_eV": 0.2}, "definitions": {"valence_offset_eV": "The film's valence edge less the substrate's.", "conduction_offset_eV": "The film's conduction edge less the substrate's.", "work_of_separation_J_per_m2": "The energy to part the interface into two relaxed slabs, with the film still strained.", "shortest_distance_across_A": "The shortest distance between an atom of the substrate and one of the film.", "interface_dipole_eV": "How far joining raises the film's levels against the substrate's, from where a common vacuum level puts them.", "standard_errors": "Rough allowances for tied endings, a field in a slab, charge in r²SCAN's bands or a semimetal's gap on the k-mesh. They aren't statistical, and leave out the method's own error."}, "search": ["the learned potential PET-MAD, with D3's dispersion, relaxed 32 placings, and has a work of separation of 1.14 J/m² for this one", "KNbO₃ ends, before relaxing and in one cell of its face, in O, KNbO at 1.4 Å, O₂ at 2.8 Å (the cut goes through a plane of O₂, and leaves it partly filled, with O)", "SrZrN₂ ends, before relaxing and in one cell of its face, in SrZrN, N at 0.3 Å, SrZrN at 2.5 Å, N at 2.8 Å"], "other_endings": [], "bonding": "shortest distance across 2.37 Å (Sr–O, the film's atom first); contacts within 1.17 times their covalent radii and 0.7 Å of both atoms' shortest: Sr–O 4.4 per nm² at 2.37–2.51 Å, Zr–O 1.5 per nm² at 2.37 Å, Zr–K 1.5 per nm² at 3.94 Å", "structure": {"cell_A": [[3.965, 5.701, 0.0], [-7.931, 5.701, 0.0], [0.0, 0.0, 57.6]], "symbols": "O K Nb O O O K Nb O O O K Nb O O O K Nb O O O K Nb O O O K Nb O O O K Nb O O O K Nb O O O K Nb O O O K Nb O O O K Nb O O O K Nb O O O K Nb O O O K Nb O O O K Nb O O O K Nb O O O K Nb O O O K Nb O O O K Nb O O O K Nb O O O K Nb O O N Sr Zr N N Sr Zr N N Sr Zr N N Sr Zr N N Sr Zr N N Sr Zr N N Sr Zr N N Sr Zr N N Sr Zr N N Sr Zr N N Sr Zr N N Sr Zr N N Sr Zr N N Sr Zr N N Sr Zr N N Sr Zr N N Sr Zr N N Sr Zr N N Sr Zr N N Sr Zr N N Sr Zr N N Sr Zr N N Sr Zr N N Sr Zr N N Sr Zr N N Sr Zr N N Sr Zr N N Sr Zr N N Sr Zr N N Sr Zr N", "substrate_atoms": 105, "positions_from_the_learned_potential_A": [[-1.98, 7.27, 6.54], [0.0, 0.03, 7.5], [-1.98, 8.4, 7.89], [-3.97, 8.81, 7.8], [-1.98, 7.27, 9.33], [-5.95, 4.51, 9.12], [-3.96, 8.56, 10.69], [-5.93, 5.6, 10.64], [-3.97, 5.79, 10.67], [-5.95, 4.35, 12.06], [-1.98, 7.21, 12.08], [-3.97, 11.39, 13.49], [-1.98, 8.46, 13.49], [-3.97, 8.64, 13.49], [-1.98, 7.21, 14.9], [-5.95, 4.35, 14.92], [-3.97, 8.53, 16.33], [-5.95, 5.61, 16.33], [-3.97, 5.79, 16.33], [-5.95, 4.35, 17.74], [-1.98, 7.21, 17.77], [-3.97, 11.39, 19.17], [-1.98, 8.46, 19.17], [-3.97, 8.64, 19.17], [-1.98, 7.22, 20.66], [-5.93, 4.36, 20.62], [-3.96, 8.56, 21.98], [-5.95, 5.71, 21.89], [-3.98, 5.84, 22.11], [-5.85, 4.38, 23.41], [-1.91, 7.13, 23.7], [-7.9, 5.73, 24.9], [-2.06, 8.77, 24.69], [-3.98, 8.7, 24.73], [-1.98, 9.75, 26.26], [-5.95, 7.27, 6.54], [0.0, 5.73, 7.5], [-5.95, 8.4, 7.89], [-0.0, 3.1, 7.8], [-5.95, 7.27, 9.33], [1.98, 4.51, 9.12], [0.0, 2.86, 10.69], [2.0, 5.6, 10.64], [-0.0, 0.09, 10.67], [1.98, 4.35, 12.06], [-5.95, 7.21, 12.08], [0.0, 5.68, 13.49], [-5.95, 8.46, 13.49], [0.0, 2.94, 13.49], [-5.95, 7.21, 14.9], [1.98, 4.35, 14.92], [0.0, 2.83, 16.33], [1.98, 5.61, 16.33], [-0.0, 0.09, 16.33], [1.98, 4.35, 17.74], [-5.95, 7.21, 17.77], [0.0, 5.68, 19.17], [-5.95, 8.46, 19.17], [0.0, 2.94, 19.17], [-5.96, 7.18, 20.63], [1.98, 4.28, 20.7], [-0.03, 2.88, 21.99], [1.96, 5.61, 22.02], [0.02, 0.03, 22.07], [1.98, 4.46, 23.61], [-6.05, 7.18, 23.5], [-0.05, 5.73, 25.1], [-6.01, 8.46, 24.81], [-0.0, 3.09, 25.01], [-5.77, 7.49, 26.34], [-1.98, 1.57, 6.54], [-3.96, 5.73, 7.5], [-1.98, 2.7, 7.89], [-3.97, 3.1, 7.8], [-1.98, 1.57, 9.33], [-1.98, 4.51, 9.12], [-3.96, 2.86, 10.69], [-1.97, 5.6, 10.64], [-0.0, 5.79, 10.67], [-1.98, 4.35, 12.06], [-1.98, 1.5, 12.08], [-3.97, 5.68, 13.49], [-1.98, 2.76, 13.49], [-3.97, 2.94, 13.49], [-1.98, 1.5, 14.9], [-1.98, 4.35, 14.92], [0.0, 8.53, 16.33], [-1.98, 5.61, 16.33], [0.0, 5.79, 16.33], [-1.98, 4.35, 17.74], [-1.98, 1.5, 17.77], [-3.97, 5.68, 19.17], [-1.98, 2.76, 19.17], [-3.97, 2.94, 19.17], [-1.97, 1.45, 20.59], [-2.0, 4.35, 20.74], [0.0, 8.55, 21.98], [-1.99, 5.65, 22.11], [0.01, 5.77, 22.09], [-2.01, 4.41, 23.6], [-1.94, 1.57, 23.34], [-4.02, 5.78, 25.06], [-2.0, 2.68, 24.78], [-3.9, 2.92, 25.06], [-1.86, 1.4, 26.07], [-3.62, 4.34, 50.79], [0.54, 7.43, 51.06], [-1.45, 4.58, 50.57], [-1.88, 6.8, 50.56], [-1.39, 4.66, 48.48], [-3.84, 3.98, 48.31], [-1.81, 6.91, 48.34], [0.35, 7.14, 48.15], [-1.81, 6.91, 46.03], [-1.6, 4.34, 45.86], [0.38, 7.19, 45.86], [-4.03, 3.67, 45.69], [0.41, 7.25, 43.56], [-2.02, 6.58, 43.39], [-4.01, 3.73, 43.39], [-1.81, 4.01, 43.22], [-3.98, 3.79, 41.09], [0.2, 6.93, 40.92], [-1.78, 4.07, 40.92], [-2.24, 6.26, 40.75], [-1.76, 4.14, 38.62], [-4.19, 3.47, 38.45], [-2.21, 6.32, 38.45], [-0.01, 6.6, 38.28], [-2.18, 6.38, 36.15], [-1.97, 3.81, 35.98], [0.01, 6.66, 35.98], [-0.44, 8.84, 35.81], [0.04, 6.72, 33.68], [-2.39, 6.05, 33.51], [-4.37, 3.2, 33.51], [-2.18, 3.48, 33.34], [-4.34, 3.25, 31.3], [-0.16, 6.44, 31.0], [-2.21, 3.47, 31.03], [-2.6, 5.73, 30.91], [-2.14, 3.57, 28.84], [2.07, 6.73, 28.39], [0.07, 3.87, 28.79], [-0.42, 5.99, 28.48], [-6.26, 6.25, 50.79], [-2.1, 9.33, 51.06], [-4.09, 6.48, 50.57], [-4.53, 8.7, 50.56], [-4.03, 6.57, 48.48], [-6.48, 5.88, 48.31], [-4.45, 8.81, 48.34], [-2.29, 9.04, 48.15], [-4.46, 8.81, 46.03], [-4.24, 6.24, 45.86], [-2.26, 9.09, 45.86], [-6.68, 5.57, 45.69], [-2.23, 9.15, 43.56], [-4.67, 8.48, 43.39], [-6.65, 5.63, 43.39], [-4.46, 5.91, 43.22], [-6.62, 5.69, 41.09], [-2.45, 8.83, 40.92], [-4.43, 5.98, 40.92], [-4.88, 8.16, 40.75], [-4.4, 6.04, 38.62], [-6.83, 5.37, 38.45], [-4.85, 8.22, 38.45], [-2.66, 8.5, 38.28], [-4.82, 8.28, 36.15], [-4.61, 5.71, 35.98], [-2.63, 8.56, 35.98], [-3.08, 10.74, 35.81], [-2.6, 8.62, 33.68], [-5.04, 7.96, 33.51], [-7.02, 5.1, 33.51], [-4.83, 5.38, 33.34], [-6.99, 5.15, 31.26], [-2.8, 8.33, 30.97], [-4.84, 5.41, 30.99], [-5.26, 7.6, 30.91], [-4.73, 5.45, 28.84], [-0.55, 8.64, 27.96], [-2.57, 5.78, 28.81], [-3.06, 7.88, 28.55], [-0.97, 2.44, 50.79], [3.18, 5.53, 51.06], [1.2, 2.68, 50.57], [0.76, 4.9, 50.56], [1.26, 2.76, 48.48], [-1.2, 2.08, 48.31], [0.84, 5.01, 48.34], [2.99, 5.24, 48.15], [0.83, 5.01, 46.03], [1.04, 2.44, 45.86], [3.03, 5.29, 45.86], [-1.39, 1.77, 45.69], [3.05, 5.35, 43.56], [0.62, 4.68, 43.39], [-1.36, 1.83, 43.39], [0.83, 2.11, 43.22], [-1.33, 1.89, 41.09], [2.84, 5.03, 40.92], [0.86, 2.17, 40.92], [0.41, 4.36, 40.75], [0.89, 2.24, 38.62], [-1.55, 1.57, 38.45], [0.44, 4.42, 38.45], [2.63, 4.7, 38.28], [0.46, 4.48, 36.15], [0.67, 1.91, 35.98], [2.66, 4.76, 35.98], [2.21, 6.94, 35.81], [2.68, 4.82, 33.68], [0.25, 4.15, 33.51], [-1.73, 1.3, 33.51], [0.46, 1.58, 33.34], [-1.71, 1.35, 31.27], [2.51, 4.49, 31.01], [0.5, 1.59, 31.0], [0.04, 3.85, 30.89], [0.5, 1.68, 28.88], [-3.18, 10.54, 28.2], [-5.22, 7.7, 28.57], [2.25, 4.1, 28.55]], "relaxed_positions_A": [[-1.98, 7.27, 6.54], [0.0, 0.03, 7.5], [-1.98, 8.4, 7.89], [-3.97, 8.81, 7.8], [-1.98, 7.27, 9.33], [-5.95, 4.51, 9.12], [-3.96, 8.56, 10.69], [-5.93, 5.6, 10.64], [-3.97, 5.79, 10.67], [-5.95, 4.35, 12.06], [-1.98, 7.21, 12.08], [-3.97, 11.39, 13.49], [-1.98, 8.46, 13.49], [-3.97, 8.64, 13.49], [-1.98, 7.21, 14.9], [-5.95, 4.35, 14.92], [-3.97, 8.53, 16.33], [-5.95, 5.61, 16.33], [-3.97, 5.79, 16.33], [-5.95, 4.35, 17.74], [-1.98, 7.21, 17.77], [-3.97, 11.39, 19.17], [-1.98, 8.46, 19.17], [-3.97, 8.64, 19.17], [-1.98, 7.23, 20.64], [-5.93, 4.37, 20.59], [-3.96, 8.55, 21.99], [-5.95, 5.7, 21.89], [-3.98, 5.82, 22.08], [-5.86, 4.36, 23.4], [-1.93, 7.11, 23.64], [-7.89, 5.71, 24.89], [-2.03, 8.76, 24.69], [-3.98, 8.67, 24.74], [-1.97, 9.74, 26.24], [-5.95, 7.27, 6.54], [0.0, 5.73, 7.5], [-5.95, 8.4, 7.89], [-0.0, 3.1, 7.8], [-5.95, 7.27, 9.33], [1.98, 4.51, 9.12], [0.0, 2.86, 10.69], [2.0, 5.6, 10.64], [-0.0, 0.09, 10.67], [1.98, 4.35, 12.06], [-5.95, 7.21, 12.08], [0.0, 5.68, 13.49], [-5.95, 8.46, 13.49], [0.0, 2.94, 13.49], [-5.95, 7.21, 14.9], [1.98, 4.35, 14.92], [0.0, 2.83, 16.33], [1.98, 5.61, 16.33], [0.0, 0.09, 16.33], [1.98, 4.35, 17.74], [-5.95, 7.21, 17.77], [0.0, 5.68, 19.17], [-5.95, 8.46, 19.17], [0.0, 2.94, 19.17], [-5.95, 7.18, 20.61], [1.98, 4.29, 20.66], [-0.02, 2.88, 21.98], [1.97, 5.6, 22.02], [0.02, 0.01, 22.05], [1.98, 4.46, 23.58], [-6.04, 7.18, 23.47], [-0.06, 5.72, 25.11], [-5.99, 8.43, 24.81], [-0.0, 3.08, 24.99], [-5.8, 7.42, 26.3], [-1.98, 1.57, 6.54], [-3.96, 5.73, 7.5], [-1.98, 2.7, 7.89], [-3.97, 3.1, 7.8], [-1.98, 1.57, 9.33], [-1.98, 4.51, 9.12], [-3.96, 2.86, 10.69], [-1.97, 5.6, 10.64], [-0.0, 5.79, 10.67], [-1.98, 4.35, 12.06], [-1.98, 1.5, 12.08], [-3.97, 5.68, 13.49], [-1.98, 2.76, 13.49], [-3.97, 2.94, 13.49], [-1.98, 1.5, 14.9], [-1.98, 4.35, 14.92], [0.0, 8.53, 16.33], [-1.98, 5.61, 16.33], [0.0, 5.79, 16.33], [-1.98, 4.35, 17.74], [-1.98, 1.5, 17.77], [-3.97, 5.68, 19.17], [-1.98, 2.76, 19.17], [-3.97, 2.94, 19.17], [-1.98, 1.45, 20.57], [-1.99, 4.35, 20.71], [0.01, 8.54, 21.98], [-1.99, 5.65, 22.11], [0.01, 5.75, 22.07], [-2.02, 4.4, 23.57], [-1.92, 1.56, 23.29], [-4.0, 5.76, 25.1], [-1.98, 2.65, 24.76], [-3.9, 2.88, 25.02], [-1.88, 1.34, 26.01], [-3.62, 4.33, 50.77], [0.53, 7.42, 51.04], [-1.45, 4.57, 50.55], [-1.89, 6.79, 50.54], [-1.39, 4.65, 48.46], [-3.84, 3.96, 48.29], [-1.81, 6.9, 48.32], [0.35, 7.13, 48.13], [-1.82, 6.9, 46.01], [-1.61, 4.33, 45.84], [0.38, 7.18, 45.84], [-4.04, 3.66, 45.67], [0.4, 7.24, 43.54], [-2.03, 6.57, 43.37], [-4.01, 3.72, 43.37], [-1.82, 4.0, 43.2], [-3.98, 3.78, 41.07], [0.19, 6.91, 40.9], [-1.79, 4.06, 40.9], [-2.24, 6.24, 40.73], [-1.76, 4.12, 38.6], [-4.2, 3.46, 38.43], [-2.21, 6.31, 38.43], [-0.02, 6.59, 38.26], [-2.18, 6.37, 36.13], [-1.97, 3.8, 35.96], [0.01, 6.65, 35.96], [-0.44, 8.83, 35.79], [0.04, 6.71, 33.66], [-2.4, 6.04, 33.49], [-4.38, 3.19, 33.49], [-2.19, 3.47, 33.32], [-4.34, 3.24, 31.25], [-0.16, 6.43, 30.99], [-2.21, 3.46, 31.02], [-2.61, 5.72, 30.87], [-2.14, 3.57, 28.79], [2.06, 6.72, 28.35], [0.05, 3.85, 28.75], [-0.43, 5.98, 28.44], [-6.26, 6.23, 50.77], [-2.11, 9.32, 51.04], [-4.1, 6.47, 50.55], [-4.53, 8.69, 50.54], [-4.04, 6.55, 48.46], [-6.49, 5.86, 48.29], [-4.46, 8.8, 48.32], [-2.3, 9.03, 48.13], [-4.46, 8.8, 46.01], [-4.25, 6.23, 45.84], [-2.27, 9.08, 45.84], [-6.68, 5.56, 45.67], [-2.24, 9.14, 43.54], [-4.67, 8.47, 43.37], [-6.65, 5.62, 43.37], [-4.46, 5.9, 43.2], [-6.63, 5.68, 41.07], [-2.45, 8.81, 40.9], [-4.43, 5.96, 40.9], [-4.88, 8.14, 40.73], [-4.41, 6.02, 38.6], [-6.84, 5.36, 38.43], [-4.86, 8.21, 38.43], [-2.66, 8.49, 38.26], [-4.83, 8.27, 36.13], [-4.62, 5.7, 35.96], [-2.63, 8.55, 35.96], [-3.09, 10.73, 35.79], [-2.61, 8.61, 33.66], [-5.04, 7.94, 33.49], [-7.02, 5.09, 33.49], [-4.83, 5.37, 33.32], [-6.99, 5.14, 31.21], [-2.8, 8.32, 30.97], [-4.85, 5.39, 30.99], [-5.26, 7.6, 30.86], [-4.74, 5.45, 28.8], [-0.57, 8.64, 28.02], [-2.58, 5.77, 28.78], [-3.07, 7.87, 28.51], [-0.98, 2.43, 50.77], [3.18, 5.52, 51.04], [1.19, 2.66, 50.55], [0.76, 4.89, 50.54], [1.25, 2.75, 48.46], [-1.2, 2.06, 48.29], [0.83, 5.0, 48.32], [2.99, 5.23, 48.13], [0.83, 5.0, 46.01], [1.04, 2.43, 45.84], [3.02, 5.28, 45.84], [-1.4, 1.76, 45.67], [3.05, 5.34, 43.54], [0.62, 4.67, 43.37], [-1.37, 1.82, 43.37], [0.83, 2.1, 43.2], [-1.34, 1.88, 41.07], [2.84, 5.01, 40.9], [0.85, 2.16, 40.9], [0.4, 4.34, 40.73], [0.88, 2.22, 38.6], [-1.55, 1.56, 38.43], [0.43, 4.4, 38.43], [2.62, 4.69, 38.26], [0.46, 4.47, 36.13], [0.67, 1.9, 35.96], [2.65, 4.75, 35.96], [2.2, 6.93, 35.79], [2.68, 4.81, 33.66], [0.25, 4.14, 33.49], [-1.73, 1.29, 33.49], [0.46, 1.57, 33.32], [-1.72, 1.34, 31.22], [2.5, 4.49, 30.98], [0.49, 1.57, 30.99], [0.03, 3.83, 30.85], [0.49, 1.67, 28.84], [-3.19, 10.54, 28.19], [-5.23, 7.67, 28.59], [2.23, 4.09, 28.48]], "largest_force_eV_per_A": 0.035}, "notes_on_the_results": {"warnings": ["The slab of KNbO₃ carries a field, by which its levels are put 0.15 eV lower at the interface than in its middle. The values are less sure for that.", "KNbO₃'s bare levels, and so the dipole, are those of its partly filled plane, and may be far from a real surface's. So may the line-up, where the crystals hardly bond.", "In r²SCAN's narrower gaps the two crystals' bands overlap, so charge that passes between them may make the offsets too small.", "The joined cell has rearranged, moving an atom of O in KNbO₃ by 2.5 Å, and another search could end elsewhere."]}, "run_times": ["structure search with the learned potential PET-MAD and D3 (225 atoms): 474 s on 16 vCPUs (AMD EPYC).", "r²SCAN+rVV10 potentials and edges of a bulk crystal in our DFT code, 2 runs (4 to 5 atoms): 5 to 8 s each on 16 vCPUs (AMD EPYC, Intel Xeon).", "HSE06 band edges of a bulk crystal in our DFT code, 2 runs (4 to 5 atoms): 6 to 13 s each on 16 vCPUs (AMD EPYC).", "r²SCAN+rVV10 relaxation of a slab in our DFT code, 3 runs (105 to 225 atoms): 96 to 651 s each on 16 vCPUs (Intel Xeon).", "r²SCAN+rVV10 single point of a slab in our DFT code, 3 runs (105 to 225 atoms): 59 to 632 s each on 16 vCPUs (AMD EPYC, Intel Xeon)."]}